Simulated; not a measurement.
{"formula": "BaSr12", "space_group": "I4/m", "property": "Bader charges", "method": {"name": "r²SCAN, with Bader's analysis of the density", "program": "our DFT code", "known_error": "In our tests on over 100 crystals, our DFT code's and VASP's mean charges of an element differed by 0.01 e in the median, and by about 0.3 e at most, in perchlorates, where our DFT code's match a calculation with all the electrons."}, "notes": ["Sites are numbered by element in the order of the structure's list, and are given only where an element's atoms differ by 0.05 e or more.", "A Bader charge is not an oxidation state: in a salt it's usually smaller, and in an alloy it also counts how the atoms share the space.", "Our own script averages the atoms' charges, and gives any maximum of the density on a bond between two like atoms of a non-metal or metalloid to those atoms.", "Electrons between the atoms, as in an electride, count as an atom's unless the density has a maximum there."], "caution": "The crystal's structure or ground state is in some doubt; see the notes after the results.", "values": {"mean_charges_e": {"Ba": 0.44, "Sr": -0.04}, "charges_of_unlike_sites_e": {"Sr1": 0.02, "Sr2": -0.09, "Sr3": -0.04}, "mean_basin_volumes_Å3": {"Ba": 52.4, "Sr": 58.6}}, "structure": {"cell": {"a": 15.739, "c": 6.097}, "sites": [["Ba", "2a", 0, 0, 0], ["Sr", "8h", 0.0754, 0.3842, 0], ["Sr", "8h", 0.1554, 0.7677, 0], ["Sr", "8h", 0.305, 0.5376, 0]], "relaxed_in": "r²SCAN", "starting_structure": "a guess, made by putting other elements into another crystal's structure, and relaxing or resizing it with learned potentials"}, "ground_state": {"method": "r²SCAN", "program": "our DFT code", "energy_above_hull_meV_per_atom": 10, "magnetic_order": "ferromagnetic"}, "notes_on_the_results": {"notes": ["The remaining notes are on the crystal's structure and ground state.", "DFT often gives a metal weak moments that the real one lacks, so this one's may not be real."]}, "run_times": {"this_property": ["Our DFT code, r²SCAN single point with Bader charges (13 atoms, 160 k-points, spin-polarised): 9.4 min on 16 vCPUs (AMD EPYC)."]}}